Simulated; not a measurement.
{"material": "Pm-3m NdB₆(111) on P3₁21 AlAsO₄(0001)", "family": "metals on semiconductors and insulators", "design": {"substrate": "AlAsO4", "film": "NdB6", "fit": 1}, "method": "One abrupt interface between two stoichiometric slabs in vacuum, at 0 K, with the film strained to the substrate. Indices are on the axes of each space group's standard setting. Each crystal was relaxed beforehand in r²SCAN+rVV10 in VASP. The learned potential PET-MAD ranked its faces and endings, and with D3 chose the arrangement, and but for magnetic metals and some other magnets set the film's thinning and inner displacements and each slab's far face, which DFT holds as they are. r²SCAN+rVV10 in our DFT code (PAW, 480 eV, dipole correction) relaxed up to 6 Å on each side of the interface, and the same atoms of each slab alone, for up to three pairs of endings. The values are those of the pair with the highest work of separation less the cost of its two cuts, which is the potential's less what the bare slabs gain in DFT. Band edges are those of the unstrained bulk crystals in HSE06, plus any spin–orbit shift from r²SCAN in VASP, lined up by the atoms' potentials in each slab's middle, and followed to the interface along any field there.", "check_against_measurements": {"summary": "The barriers were compared with published measurements on 249 pairs, whatever face was measured and with a pair's two barriers related by its measured gap, and were 0.45 eV off for electrons and 0.53 for holes (root mean square), with the largest misses on wide gaps. Their differences between two substrates under one metal beat predicting none, though for electrons only narrowly without the gaps of over 5 eV, but those between two metals on one substrate didn't: they were 0.44 eV off against 0.38, though 70% of those measured at 0.2 eV or more had the right sign. The works were compared with those of 62 pairs, mostly from liquid drops on ceramics or glass and then raised by 28% (the median by which the solid metals' calculated surface energies exceed their liquids' measured surface tensions), and were 0.76 J/m² too high on average, most of all on nitrides, SiC and diamond, and their differences were worse than predicting none (1.04 against 0.54 J/m²). The dipole is unchecked. Where two metals' barriers were calculated to differ by 0.65 eV or more, the measured difference was typically a third of that, so a ranking of metals is the calculation's, and may not hold in real contacts. The 25 electron barriers that were calculated at 0.6 eV or less, with 1.5 eV or more for holes, were 0.5 eV too low on average. About a fifth of the library was added after this comparison: most of its magnets, ordered alloys and semimetals, every crystal of over 24 atoms, and those with Pr, Nd or a noble gas. Eleven electron barriers with those metals, seven of them Cr's, were then 0.77 eV off, or 0.43 without Cr on BN, which was 2.2 eV too low. Three more were stopped unfinished.", "properties": {"electron barrier": {"bar": "missed, with an error in a change of substrate of 0.63 eV, against a bar of 0.40 and 1.31 for predicting no change", "least_change_taken_as_resolved": "0.65 eV"}, "hole barrier": {"bar": "missed, with an error in a change of substrate of 0.80 eV, against a bar of 0.40 and 1.71 for predicting no change", "least_change_taken_as_resolved": "0.8 eV"}}, "failed": {"a barrier's change between two metals on one substrate": "an error of 0.44 eV, against a bar of 0.40 and 0.38 for predicting no change", "work of separation": "an error in a change of 1.04 J/m², against a bar of 0.45 and 0.54 for predicting no change"}}, "known_limit": "Against measurements of liquid metals on crystals with a gap, this method's works of separation did worse than predicting no change. They are those of ideal, clean faces, and can be many times the measured ones, above all on diamond, SiC and nitrides.", "warnings": ["The 4f electrons of Nd are held in the core, as for a trivalent atom, by pslibrary's PAW files with an added f projector that was set by agreement with VASP.", "Nothing tests how far the two crystals would react in time, or whether this interface could be grown. Other faces, endings or oxygen contents can give very different values."], "caution": "Some of these results are doubtful; see the notes after them.", "substrate": {"formula": "AlAsO4", "space_group": "P3_121", "lattice_lengths_A": [4.959, 4.959, 11.207], "face": "(0001)", "cells_in_the_ending": 4, "outer_planes_before_relaxing": "Al₂, O₄ at 0.6 Å, O₄ at 1.4 Å, As₄ at 1.9 Å", "on_the_relaxed_bare_face": "each element's outermost atom lies at a depth of 0.0 Å for O, 0.7 Å for Al and 1.2 Å for As", "hse06_gap_eV": 6.23, "r2scan_rvv10_gap_without_spin_orbit_coupling_eV": 4.91, "spin_orbit_coupling_included": true, "bare_ionisation_energy_eV": 9.44, "bare_electron_affinity_eV": 3.21}, "film": {"formula": "NdB6", "space_group": "Pm-3m", "lattice_lengths_A": [4.124, 4.124, 4.124], "face": "(111)", "cells_in_the_ending": 1, "outer_planes_before_relaxing": "B₃, Nd at 0.5 Å, B₃ at 1.0 Å, B₃ at 2.4 Å", "on_the_relaxed_bare_face": "each element's outermost atom lies at a depth of 0.0 Å for B and 0.6 Å for Nd", "note": "The lattice lengths are the unstrained crystal's, and the bare levels the strained film's.", "bare_work_function_eV": 4.17}, "fit": "3 cells of NdB₆(111) on 4 of AlAsO₄(0001), with [11-2] along [11-20], in 85.2 Å² and 225 atoms; the film is strained by −1.8% and −1.8% in the plane and +1.1% along its normal", "values": {"electron_barrier_eV": 0.64, "hole_barrier_eV": 5.59, "work_of_separation_J_per_m2": 0.73, "shortest_distance_across_A": 1.54, "interface_dipole_eV": 0.33}, "standard_errors": {}, "definitions": {"electron_barrier_eV": "The substrate's conduction edge less the Fermi level.", "hole_barrier_eV": "The Fermi level less the substrate's valence edge.", "work_of_separation_J_per_m2": "The energy to part the interface into two relaxed slabs, with the film still strained.", "shortest_distance_across_A": "The shortest distance between an atom of the substrate and one of the film.", "interface_dipole_eV": "How far joining raises the film's levels against the substrate's, from where a common vacuum level puts them."}, "search": ["the learned potential PET-MAD, with D3's dispersion, relaxed 32 placings, and has a work of separation of 1.03 J/m² for this one", "AlAsO₄(0001) is made neutral by a partly filled outer plane, and ends, before relaxing and in 4 cells of its face, in Al₂, O₄ at 0.6 Å, O₄ at 1.4 Å, As₄ at 1.9 Å", "NdB₆ ends, before relaxing and in one cell of its face, in B₃, Nd at 0.5 Å, B₃ at 1.0 Å, B₃ at 2.4 Å", "the potential has no spin, and was given La in place of Nd"], "other_endings": [], "bonding": "shortest distance across 1.54 Å (B–O, the film's atom first); contacts within 1.17 times their covalent radii and 0.7 Å of both atoms' shortest: B–O 2.3 per nm² at 1.54–1.59 Å, B–Al 2.3 per nm² at 2.07–2.10 Å, Nd–O 2.3 per nm² at 2.51–2.57 Å", "structure": {"cell_A": [[9.917, 0.0, 0.0], [-4.959, 8.588, 0.0], [0.0, 0.0, 43.2]], "symbols": "Al Al O O O O O O O O As As As As O O O O O O O O Al Al Al Al O O O O O O O O As As As As O O O O O O O O Al Al Al Al O O O O O O O O As As As As O O O O O O O O Al Al Al Al O O O O O O O O As As As As O O O O O O O O Al Al Al Al O O O O O O O O As As As As O O O O O O O O Al Al B B B Nd B B B B B B Nd B B B B B B Nd B B B B B B Nd B B B B B B Nd B B B B B B Nd B B B B B B Nd B B B B B B Nd B B B B B B Nd B B B B B B Nd B B B B B B Nd B B B B B B Nd B B B B B B Nd B B B B B B Nd B B B B B B Nd B B B", "substrate_atoms": 120, "positions_from_the_learned_potential_A": [[-2.66, 5.19, 7.36], [4.26, 1.01, 7.06], [3.49, 8.47, 6.58], [5.78, 4.18, 7.02], [-2.06, 8.52, 6.85], [1.29, 5.02, 6.86], [5.68, 0.03, 7.29], [3.87, 2.51, 7.94], [-3.51, 6.68, 8.07], [-1.45, 3.9, 6.98], [7.44, 0.26, 7.76], [4.73, 3.93, 8.35], [-2.83, 8.2, 8.37], [0.02, 4.57, 7.72], [7.31, 1.68, 8.62], [3.72, 5.2, 8.71], [1.16, 0.91, 8.76], [-1.17, 5.63, 8.55], [2.94, 7.86, 9.15], [5.76, 3.74, 9.63], [-1.62, 8.15, 9.52], [0.61, 3.69, 9.08], [3.78, 6.56, 9.92], [6.5, 2.18, 10.05], [-1.05, 6.54, 10.05], [1.28, 2.34, 9.92], [7.91, 2.77, 10.81], [5.45, 6.8, 10.57], [2.93, 2.51, 10.58], [0.55, 6.84, 10.59], [2.93, 5.98, 11.35], [5.39, 1.58, 11.32], [-2.03, 6.0, 11.39], [0.44, 1.69, 11.33], [-1.11, 1.93, 11.91], [-3.59, 6.22, 11.91], [3.84, 1.93, 11.91], [1.37, 6.22, 11.91], [8.2, 0.44, 12.41], [5.72, 4.74, 12.41], [3.24, 0.44, 12.41], [0.76, 4.74, 12.41], [1.24, 7.27, 13.23], [3.72, 2.98, 13.23], [-3.72, 7.27, 13.23], [-1.24, 2.98, 13.23], [2.24, 8.59, 13.78], [4.72, 4.29, 13.78], [-2.72, 8.59, 13.78], [-0.24, 4.29, 13.78], [6.2, 1.32, 14.34], [3.72, 5.61, 14.34], [1.24, 1.32, 14.34], [-1.24, 5.61, 14.34], [3.24, 8.15, 15.16], [5.72, 3.85, 15.16], [-1.72, 8.15, 15.16], [0.76, 3.85, 15.16], [3.84, 6.66, 15.65], [6.32, 2.37, 15.65], [-1.11, 6.66, 15.65], [1.37, 2.37, 15.65], [7.92, 2.58, 16.14], [5.44, 6.88, 16.14], [2.96, 2.58, 16.14], [0.48, 6.88, 16.14], [3.0, 6.02, 16.96], [5.48, 1.73, 16.96], [-1.96, 6.02, 16.96], [0.52, 1.73, 16.96], [-1.12, 1.94, 17.52], [-3.6, 6.23, 17.52], [3.84, 1.94, 17.52], [1.36, 6.23, 17.52], [8.16, 0.41, 18.07], [5.68, 4.71, 18.07], [3.2, 0.41, 18.07], [0.72, 4.71, 18.07], [1.24, 7.32, 18.89], [3.72, 3.02, 18.89], [-3.72, 7.32, 18.89], [-1.24, 3.02, 18.89], [2.22, 8.58, 19.35], [4.72, 4.28, 19.37], [-2.73, 8.57, 19.36], [-0.22, 4.26, 19.37], [6.19, 1.25, 19.86], [3.68, 5.48, 19.93], [1.33, 1.29, 19.93], [-1.21, 5.49, 19.98], [3.17, 8.16, 20.68], [5.76, 3.91, 20.66], [-1.86, 8.12, 20.74], [0.78, 3.89, 20.69], [3.79, 6.64, 21.22], [6.51, 2.41, 21.11], [-1.12, 6.64, 21.26], [1.62, 2.46, 21.18], [8.23, 2.49, 21.55], [5.5, 6.81, 21.63], [3.23, 2.82, 21.8], [0.43, 7.15, 21.88], [2.88, 6.1, 22.68], [5.73, 1.95, 22.64], [-2.04, 5.88, 22.74], [0.79, 1.8, 22.7], [-1.0, 1.81, 22.92], [6.18, 6.39, 23.09], [4.13, 2.14, 23.06], [1.3, 6.43, 23.12], [8.58, 0.33, 23.48], [5.42, 5.15, 23.86], [3.4, 0.67, 23.47], [0.51, 4.98, 23.48], [1.19, 7.48, 24.47], [3.98, 3.09, 24.48], [-3.62, 7.73, 24.07], [-1.25, 3.05, 24.09], [1.69, 0.85, 24.05], [-1.16, 4.84, 24.06], [4.59, 4.67, 36.62], [4.59, 0.54, 36.62], [8.17, 2.6, 36.62], [2.47, 8.32, 36.19], [5.29, 3.45, 35.83], [5.29, 1.75, 35.82], [6.76, 2.6, 35.82], [6.28, 1.74, 34.35], [6.28, 3.46, 34.35], [4.79, 2.6, 34.35], [4.13, 5.46, 33.82], [6.93, 0.61, 33.34], [1.98, 7.46, 33.34], [3.48, 8.33, 33.34], [2.98, 7.47, 31.9], [7.93, 0.61, 31.9], [1.48, 8.33, 31.9], [5.78, 2.61, 31.37], [3.63, 6.33, 30.9], [8.58, 1.75, 30.88], [0.17, 8.33, 30.87], [4.61, 4.62, 29.43], [4.62, 0.62, 29.44], [8.07, 2.63, 29.44], [2.5, 8.32, 28.97], [5.24, 3.49, 28.4], [5.24, 1.76, 28.43], [6.73, 2.63, 28.45], [6.26, 1.72, 27.0], [6.25, 3.44, 26.94], [4.73, 2.58, 26.96], [-0.85, 2.54, 26.58], [7.01, 0.5, 26.31], [1.92, 7.46, 25.79], [3.37, 8.25, 26.17], [-0.37, 7.53, 36.62], [-0.37, 3.4, 36.62], [3.21, 5.47, 36.62], [2.47, 2.6, 36.19], [0.33, 6.31, 35.83], [0.33, 4.62, 35.82], [1.8, 5.47, 35.82], [1.32, 4.61, 34.35], [1.32, 6.32, 34.35], [-0.17, 5.47, 34.35], [-0.83, 8.33, 33.82], [1.97, 3.47, 33.34], [1.98, 1.74, 33.34], [3.48, 2.61, 33.34], [2.98, 1.74, 31.9], [2.97, 3.47, 31.9], [1.48, 2.6, 31.9], [0.82, 5.47, 31.37], [3.63, 0.61, 30.88], [3.63, 4.6, 30.88], [0.17, 2.6, 30.87], [-0.32, 7.48, 29.41], [-0.33, 3.49, 29.44], [3.13, 5.49, 29.45], [2.46, 2.59, 28.9], [0.36, 6.36, 28.39], [0.34, 4.64, 28.44], [1.86, 5.51, 28.41], [1.37, 4.59, 26.99], [1.38, 6.31, 26.92], [-0.11, 5.46, 26.95], [4.23, 5.37, 26.05], [1.99, 3.34, 26.23], [1.92, 1.76, 25.92], [3.48, 2.61, 25.82], [-0.37, 1.8, 36.62], [4.59, 6.26, 36.62], [-1.75, 8.33, 36.62], [-2.49, 5.46, 36.19], [0.33, 0.59, 35.83], [5.29, 7.48, 35.82], [-3.15, 8.33, 35.82], [-3.64, 7.47, 34.35], [1.32, 0.6, 34.35], [4.79, 8.33, 34.35], [-0.83, 2.6, 33.82], [-2.99, 6.33, 33.34], [6.93, 4.6, 33.34], [-1.48, 5.47, 33.34], [-1.98, 4.6, 31.9], [-1.99, 6.34, 31.9], [6.44, 5.46, 31.9], [-4.13, 8.33, 31.37], [-1.33, 3.48, 30.88], [-1.32, 7.46, 30.87], [5.13, 5.46, 30.88], [-0.35, 1.75, 29.43], [4.64, 6.34, 29.47], [-1.83, 8.34, 29.44], [-2.46, 5.47, 28.92], [0.31, 0.6, 28.43], [5.28, 7.47, 28.47], [-3.14, 8.36, 28.45], [-3.63, 7.45, 27.04], [1.31, 0.59, 26.96], [4.78, 8.26, 26.98], [-0.76, 8.3, 26.41], [-2.9, 6.26, 26.28], [7.0, 4.66, 26.2], [-1.49, 5.47, 26.03]], "relaxed_positions_A": [[-2.66, 5.19, 7.36], [4.26, 1.01, 7.06], [3.49, 8.47, 6.58], [5.78, 4.18, 7.02], [-2.06, 8.52, 6.85], [1.29, 5.02, 6.86], [5.68, 0.03, 7.29], [3.87, 2.51, 7.94], [-3.51, 6.68, 8.07], [-1.45, 3.9, 6.98], [7.44, 0.26, 7.76], [4.73, 3.93, 8.35], [-2.83, 8.2, 8.37], [0.02, 4.57, 7.72], [7.31, 1.68, 8.62], [3.72, 5.2, 8.71], [1.16, 0.91, 8.76], [-1.17, 5.63, 8.55], [2.94, 7.86, 9.15], [5.76, 3.74, 9.63], [-1.62, 8.15, 9.52], [0.61, 3.69, 9.08], [3.78, 6.56, 9.92], [6.5, 2.18, 10.05], [-1.05, 6.54, 10.05], [1.28, 2.34, 9.92], [7.91, 2.77, 10.81], [5.45, 6.8, 10.57], [2.93, 2.51, 10.58], [0.55, 6.84, 10.59], [2.93, 5.98, 11.35], [5.39, 1.58, 11.32], [-2.03, 6.0, 11.39], [0.44, 1.69, 11.33], [-1.11, 1.93, 11.91], [-3.59, 6.22, 11.91], [3.84, 1.93, 11.91], [1.37, 6.22, 11.91], [8.2, 0.44, 12.41], [5.72, 4.74, 12.41], [3.24, 0.44, 12.41], [0.76, 4.74, 12.41], [1.24, 7.27, 13.23], [3.72, 2.98, 13.23], [-3.72, 7.27, 13.23], [-1.24, 2.98, 13.23], [2.24, 8.59, 13.78], [4.72, 4.29, 13.78], [-2.72, 8.59, 13.78], [-0.24, 4.29, 13.78], [6.2, 1.32, 14.34], [3.72, 5.61, 14.34], [1.24, 1.32, 14.34], [-1.24, 5.61, 14.34], [3.24, 8.15, 15.16], [5.72, 3.85, 15.16], [-1.72, 8.15, 15.16], [0.76, 3.85, 15.16], [3.84, 6.66, 15.65], [6.32, 2.37, 15.65], [-1.11, 6.66, 15.65], [1.37, 2.37, 15.65], [7.92, 2.58, 16.14], [5.44, 6.88, 16.14], [2.96, 2.58, 16.14], [0.48, 6.88, 16.14], [3.0, 6.02, 16.96], [5.48, 1.73, 16.96], [-1.96, 6.02, 16.96], [0.52, 1.73, 16.96], [-1.12, 1.94, 17.52], [-3.6, 6.23, 17.52], [3.84, 1.94, 17.52], [1.36, 6.23, 17.52], [8.16, 0.41, 18.07], [5.68, 4.71, 18.07], [3.2, 0.41, 18.07], [0.72, 4.71, 18.07], [1.24, 7.32, 18.89], [3.72, 3.02, 18.89], [-3.72, 7.32, 18.89], [-1.24, 3.02, 18.89], [2.24, 8.57, 19.37], [4.73, 4.28, 19.39], [-2.72, 8.57, 19.39], [-0.21, 4.26, 19.4], [6.23, 1.26, 19.87], [3.72, 5.49, 19.92], [1.35, 1.29, 19.94], [-1.21, 5.47, 19.98], [3.22, 8.13, 20.65], [5.81, 3.9, 20.62], [-1.83, 8.08, 20.72], [0.82, 3.88, 20.67], [3.79, 6.62, 21.28], [6.56, 2.41, 21.14], [-1.17, 6.59, 21.32], [1.64, 2.45, 21.23], [8.27, 2.5, 21.59], [5.51, 6.78, 21.65], [3.27, 2.82, 21.75], [0.41, 7.08, 21.85], [2.83, 6.04, 22.63], [5.76, 1.99, 22.65], [-2.09, 5.82, 22.77], [0.82, 1.8, 22.73], [-0.98, 1.76, 22.96], [6.15, 6.39, 23.15], [4.15, 2.19, 23.07], [1.27, 6.42, 23.15], [8.59, 0.24, 23.34], [5.3, 5.22, 23.92], [3.43, 0.69, 23.39], [0.47, 4.95, 23.49], [1.15, 7.47, 24.47], [3.92, 3.14, 24.45], [-3.58, 7.77, 24.06], [-1.23, 2.97, 24.17], [1.79, 0.87, 24.11], [-1.16, 4.78, 24.13], [4.6, 4.66, 36.63], [4.6, 0.53, 36.63], [8.17, 2.59, 36.62], [2.48, 8.31, 36.19], [5.3, 3.44, 35.84], [5.3, 1.74, 35.83], [6.77, 2.59, 35.83], [6.28, 1.74, 34.35], [6.28, 3.45, 34.35], [4.8, 2.59, 34.36], [4.14, 5.45, 33.83], [6.94, 0.6, 33.35], [1.98, 7.45, 33.35], [3.49, 8.32, 33.35], [2.99, 7.46, 31.91], [7.94, 0.6, 31.91], [1.49, 8.32, 31.91], [5.79, 2.6, 31.38], [3.64, 6.33, 30.9], [8.58, 1.74, 30.9], [0.19, 8.32, 30.89], [4.63, 4.6, 29.45], [4.63, 0.62, 29.47], [8.07, 2.61, 29.47], [2.51, 8.34, 28.95], [5.25, 3.49, 28.4], [5.25, 1.74, 28.43], [6.76, 2.62, 28.46], [6.29, 1.7, 27.03], [6.27, 3.44, 26.96], [4.75, 2.57, 26.96], [-0.86, 2.45, 26.66], [7.05, 0.5, 26.29], [1.95, 7.45, 25.84], [3.42, 8.25, 26.1], [-0.36, 7.52, 36.63], [-0.36, 3.39, 36.63], [3.22, 5.46, 36.62], [2.48, 2.59, 36.19], [0.34, 6.3, 35.84], [0.34, 4.61, 35.83], [1.81, 5.46, 35.83], [1.33, 4.6, 34.35], [1.33, 6.31, 34.35], [-0.16, 5.46, 34.36], [-0.82, 8.32, 33.83], [1.98, 3.46, 33.35], [1.98, 1.73, 33.35], [3.49, 2.6, 33.35], [2.99, 1.73, 31.91], [2.98, 3.46, 31.91], [1.49, 2.59, 31.91], [0.83, 5.46, 31.38], [3.64, 0.6, 30.9], [3.64, 4.59, 30.89], [0.18, 2.59, 30.9], [-0.31, 7.46, 29.45], [-0.32, 3.48, 29.47], [3.14, 5.47, 29.47], [2.44, 2.57, 28.95], [0.36, 6.35, 28.43], [0.34, 4.61, 28.46], [1.87, 5.49, 28.42], [1.36, 4.56, 27.03], [1.39, 6.31, 26.95], [-0.12, 5.44, 26.99], [4.28, 5.39, 26.2], [1.97, 3.33, 26.21], [1.96, 1.73, 25.98], [3.48, 2.61, 25.84], [-0.36, 1.79, 36.63], [4.6, 6.25, 36.63], [-1.74, 8.32, 36.62], [-2.48, 5.45, 36.19], [0.34, 0.58, 35.84], [5.3, 7.47, 35.83], [-3.15, 8.32, 35.83], [-3.63, 7.46, 34.35], [1.33, 0.59, 34.35], [4.8, 8.32, 34.36], [-0.82, 2.59, 33.83], [-2.98, 6.32, 33.35], [6.94, 4.59, 33.35], [-1.47, 5.46, 33.35], [-1.97, 4.6, 31.91], [-1.98, 6.33, 31.91], [6.44, 5.45, 31.91], [-4.13, 8.32, 31.38], [-1.32, 3.48, 30.9], [-1.32, 7.45, 30.89], [5.14, 5.44, 30.9], [-0.33, 1.73, 29.47], [4.65, 6.33, 29.48], [-1.83, 8.33, 29.48], [-2.43, 5.46, 28.92], [0.31, 0.59, 28.46], [5.28, 7.45, 28.47], [-3.13, 8.33, 28.48], [-3.6, 7.44, 27.07], [1.34, 0.58, 27.02], [4.79, 8.25, 26.98], [-0.7, 8.29, 26.61], [-2.9, 6.27, 26.22], [6.98, 4.66, 26.16], [-1.5, 5.47, 26.09]], "largest_force_eV_per_A": 0.073}, "notes_on_the_results": {"warnings": ["The slab of AlAsO₄ carries a field, by which its levels are put 0.14 eV lower at the interface than in its middle. The values are less sure for that.", "AlAsO₄'s bare levels, and so the dipole, are those of its partly filled plane, and may be far from a real surface's. So may the line-up, where the crystals hardly bond.", "The joined cell has rearranged, moving an atom of Al in AlAsO₄ by 1.3 Å, and another search could end elsewhere.", "Alone, the slab of AlAsO₄ has rearranged, moving an atom of O by 2.2 Å. Its bare levels are that slab's, and the work is measured against it."]}, "run_times": ["structure search with the learned potential PET-MAD and D3 (225 atoms): 791 s on 16 vCPUs (AMD EPYC).", "r²SCAN+rVV10 potentials and edges of a bulk crystal in our DFT code (18 atoms): 13 s on 16 vCPUs (Intel Xeon).", "HSE06 band edges of a bulk crystal in our DFT code (18 atoms): 14 s on 16 vCPUs (AMD EPYC).", "r²SCAN+rVV10 relaxation of a slab in our DFT code, 3 runs (105 to 225 atoms): 93 to 471 s each on 16 vCPUs (AMD EPYC).", "r²SCAN+rVV10 single point of a slab in our DFT code, 3 runs (105 to 225 atoms): 51 to 623 s each on 16 vCPUs (AMD EPYC)."]}